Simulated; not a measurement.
{"material": "Pnnm InS(010) on P6₃/mmc WSe₂(0001)", "family": "junctions of semiconductors and insulators", "design": {"substrate": "WSe2", "film": "InS", "fit": 1}, "method": "One abrupt interface between two stoichiometric slabs in vacuum, at 0 K, with the film strained to the substrate. Indices are on the axes of each space group's standard setting. Each crystal was relaxed beforehand in r²SCAN+rVV10 in VASP. The learned potential PET-MAD ranked its faces and endings, and with D3 chose the arrangement, and but for magnetic metals and some other magnets set the film's thinning and inner displacements and each slab's far face, which DFT holds as they are. r²SCAN+rVV10 in our DFT code (PAW, 480 eV, dipole correction) relaxed up to 6 Å on each side of the interface, and the same atoms of each slab alone, for up to three pairs of endings. The values are those of the pair with the highest work of separation less the cost of its two cuts, which is the potential's less what the bare slabs gain in DFT. Band edges are those of the unstrained bulk crystals in HSE06, plus any spin–orbit shift from r²SCAN in VASP, lined up by the atoms' potentials in each slab's middle, and followed to the interface along any field there.", "check_against_measurements": {"summary": "The valence offsets were compared with published measurements on 103 pairs, whatever face was measured, and the conduction offsets on 40, many of them derived from measured gaps. They were 0.91 and 0.93 eV off (root mean square). Half of the valence offsets were within 0.38 eV, but 19 missed by over 1 eV, and the worst by 3.9 eV. Sorted afterwards, those with a face that is said to be made neutral by a partly filled plane, or with a warning of a field, did no better than predicting no change, and those with a gap of over 6 eV were about 1.2 eV off. The work and the dipole are unchecked. About a fifth of the library was added after this comparison: most of its magnets, ordered alloys and semimetals, every crystal of over 24 atoms, and those with Pr, Nd or a noble gas.", "properties": {"valence offset": {"bar": "missed, with a mean error in a change of 0.92 eV, against a bar of 0.35 and 1.76 for predicting no change", "least_change_taken_as_resolved": "0.95 eV"}, "conduction offset": {"bar": "missed, with a mean error in a change of 0.70 eV, against a bar of 0.35 and 1.42 for predicting no change", "least_change_taken_as_resolved": "0.95 eV"}}}, "warnings": ["Nothing tests how far the two crystals would react in time, or whether this interface could be grown. Other faces, endings or oxygen contents can give very different values."], "caution": "Some of these results are doubtful; see the notes after them.", "substrate": {"formula": "WSe2", "space_group": "P6_3/mmc", "lattice_lengths_A": [3.299, 3.299, 13.083], "face": "(0001)", "cells_in_the_ending": 1, "outer_planes_before_relaxing": "Se, W at 1.7 Å", "on_the_relaxed_bare_face": "each element's outermost atom lies at a depth of 0.0 Å for Se and 1.7 Å for W", "hse06_gap_eV": 1.42, "r2scan_rvv10_gap_without_spin_orbit_coupling_eV": 1.12, "spin_orbit_coupling_included": true, "bare_ionisation_energy_eV": 5.12, "bare_electron_affinity_eV": 3.7}, "film": {"formula": "InS", "space_group": "Pnnm", "lattice_lengths_A": [4.488, 10.7, 3.954], "face": "(010)", "cells_in_the_ending": 1, "outer_planes_before_relaxing": "S, In at 0.4 Å, In at 2.9 Å", "on_the_relaxed_bare_face": "each element's outermost atom lies at a depth of 0.0 Å for S and 1.2 Å for In", "note": "The lattice lengths are the unstrained crystal's, and the bare levels the strained film's.", "hse06_gap_eV": 1.89, "r2scan_rvv10_gap_without_spin_orbit_coupling_eV": 1.48, "spin_orbit_coupling_included": true, "bare_ionisation_energy_eV": 6.88, "bare_electron_affinity_eV": 5.0}, "fit": "4 cells of InS(010) on 7 of WSe₂(0001), with [10-2] along [5-4-10], in 66.0 Å² and 164 atoms; the film is strained by −2.7% and −4.4% in the plane and +2.2% along its normal", "values": {"valence_offset_eV": -1.44, "conduction_offset_eV": -0.97, "work_of_separation_J_per_m2": 0.27, "shortest_distance_across_A": 3.47, "interface_dipole_eV": 0.32, "alignment": "staggered (type II), with the lower conduction edge in InS and the higher valence edge in WSe₂"}, "standard_errors": {}, "definitions": {"valence_offset_eV": "The film's valence edge less the substrate's.", "conduction_offset_eV": "The film's conduction edge less the substrate's.", "work_of_separation_J_per_m2": "The energy to part the interface into two relaxed slabs, with the film still strained.", "shortest_distance_across_A": "The shortest distance between an atom of the substrate and one of the film.", "interface_dipole_eV": "How far joining raises the film's levels against the substrate's, from where a common vacuum level puts them."}, "search": ["the learned potential PET-MAD, with D3's dispersion, relaxed 32 placings, and has a work of separation of 0.31 J/m² for this one", "WSe₂ ends, before relaxing and in one cell of its face, in Se, W at 1.7 Å", "InS ends, before relaxing and in one cell of its face, in S, In at 0.4 Å, In at 2.9 Å"], "other_endings": [], "bonding": "shortest distance across 3.47 Å (S–Se, the film's atom first); contacts within 1.17 times their covalent radii and 0.7 Å of both atoms' shortest: none", "structure": {"cell_A": [[-1.65, 8.572, 0.0], [-6.599, -5.715, 0.0], [0.0, 0.0, 67.2]], "symbols": "Se W Se Se W Se Se W Se Se W Se Se W Se Se W Se Se W Se Se W Se Se W Se Se W Se Se W Se Se W Se Se W Se Se W Se Se W Se Se W Se Se W Se Se W Se Se W Se Se W Se Se W Se Se W Se Se W Se Se W Se Se W Se Se W Se Se W Se Se W Se S In In S S In In S S In In S S In In S S In In S S In In S S In In S S In In S S In In S S In In S S In In S S In In S S In In S S In In S S In In S S In In S S In In S S In In S S In In S S In In S", "substrate_atoms": 84, "positions_from_the_learned_potential_A": [[-3.29, -1.91, 7.43], [-4.95, -0.96, 9.09], [-3.3, -1.91, 10.75], [-4.95, -0.95, 14.07], [-3.3, -1.9, 15.74], [-4.95, -0.95, 17.4], [-3.3, -1.9, 20.61], [-4.95, -0.95, 22.28], [-3.3, -1.9, 23.94], [-4.95, -2.86, 27.14], [-4.95, 4.77, 28.8], [-4.96, -2.86, 30.46], [-4.94, 0.95, 7.43], [-6.59, 1.9, 9.09], [-4.95, 0.95, 10.75], [-6.6, 1.9, 14.07], [-4.95, 0.95, 15.74], [-6.6, 1.9, 17.4], [-4.95, 0.95, 20.61], [-6.6, 1.9, 22.28], [-4.95, 0.95, 23.94], [-6.6, 0.0, 27.13], [-4.95, -0.95, 28.8], [-6.6, -0.01, 30.46], [-1.64, 0.95, 7.43], [-3.3, 1.9, 9.09], [-1.65, 0.95, 10.75], [-3.3, 1.9, 14.07], [-1.65, 0.95, 15.74], [-3.3, 1.9, 17.4], [-1.65, 0.95, 20.61], [-3.3, 1.9, 22.28], [-1.65, 0.95, 23.94], [-3.3, 0.01, 27.13], [-1.65, -0.94, 28.79], [-3.3, 0.01, 30.46], [-3.29, 3.8, 7.43], [-4.95, 4.76, 9.09], [-3.3, 3.8, 10.75], [-4.95, 4.76, 14.07], [-3.3, 3.81, 15.74], [-4.95, 4.76, 17.4], [-3.3, 3.81, 20.61], [-4.95, 4.76, 22.28], [-3.3, 3.81, 23.94], [-4.95, 2.86, 27.14], [-3.3, 1.91, 28.79], [-4.95, 2.86, 30.46], [-6.59, 3.8, 7.43], [-6.59, -3.82, 9.09], [-6.59, 3.8, 10.75], [-6.6, -3.81, 14.07], [-6.6, 3.81, 15.74], [-6.6, -3.81, 17.4], [-6.6, 3.81, 20.61], [-6.6, -3.81, 22.28], [-6.6, 3.81, 23.94], [-8.25, 2.86, 27.13], [-6.6, 1.9, 28.8], [-8.24, 2.85, 30.46], [-6.59, -1.91, 7.43], [-1.65, 4.76, 9.09], [-6.59, -1.91, 10.75], [-1.65, 4.76, 14.07], [-6.6, -1.9, 15.74], [-1.65, 4.76, 17.4], [-6.6, -1.9, 20.61], [-1.65, 4.76, 22.28], [-6.6, -1.9, 23.94], [-1.65, 2.86, 27.13], [-6.6, -3.81, 28.79], [-1.65, 2.86, 30.46], [-1.64, 6.66, 7.43], [-1.65, -0.96, 9.09], [-1.65, 6.66, 10.75], [-1.65, -0.95, 14.07], [-1.65, 6.67, 15.74], [-1.65, -0.95, 17.4], [-1.65, 6.67, 20.61], [-1.65, -0.95, 22.28], [-1.65, 6.67, 23.94], [-3.3, 5.72, 27.13], [-1.65, 4.77, 28.79], [-3.3, 5.73, 30.46], [-3.57, 3.87, 59.77], [-5.7, 4.53, 58.79], [-3.37, 6.58, 56.33], [-3.39, 4.06, 55.98], [-6.27, 4.06, 53.86], [-3.77, 3.72, 53.48], [-3.11, 4.38, 50.87], [-3.09, 6.91, 50.5], [-3.5, 4.05, 48.39], [-6.0, 4.39, 48.02], [-3.36, 6.58, 45.41], [-3.39, 4.06, 45.03], [-6.27, 4.06, 42.92], [-3.77, 3.72, 42.55], [-3.11, 4.38, 39.94], [-3.09, 6.91, 39.56], [-3.5, 4.04, 37.43], [-5.99, 4.39, 37.09], [-3.65, 6.39, 34.64], [-3.34, 4.15, 33.71], [-1.1, 1.02, 59.77], [-3.22, 1.67, 58.79], [-0.9, 3.72, 56.33], [-0.91, 1.2, 55.98], [-3.8, 1.2, 53.86], [-1.3, 0.86, 53.48], [-0.63, 1.53, 50.87], [-7.21, -1.67, 50.5], [-1.03, 1.19, 48.39], [-3.52, 1.53, 48.02], [-0.89, 3.72, 45.41], [-0.91, 1.2, 45.03], [-3.8, 1.2, 42.92], [-1.3, 0.86, 42.55], [-0.63, 1.53, 39.94], [-7.21, -1.67, 39.56], [-1.02, 1.19, 37.43], [-3.52, 1.53, 37.09], [-1.17, 3.55, 34.64], [-0.84, 1.33, 33.68], [-4.39, -1.84, 59.77], [-6.52, -1.19, 58.79], [-4.19, 0.86, 56.33], [-4.21, -1.66, 55.98], [-7.1, -1.66, 53.86], [-4.6, -1.99, 53.48], [-3.93, -1.33, 50.87], [-3.91, 1.19, 50.5], [-4.33, -1.66, 48.39], [-6.82, -1.33, 48.02], [-4.19, 0.86, 45.41], [-4.21, -1.66, 45.03], [-7.1, -1.66, 42.92], [-4.6, -1.99, 42.55], [-3.93, -1.33, 39.94], [-3.91, 1.19, 39.56], [-4.32, -1.66, 37.43], [-6.81, -1.32, 37.09], [-4.45, 0.71, 34.61], [-4.16, -1.54, 33.7], [-6.87, 1.02, 59.77], [-2.4, 7.39, 58.79], [-6.67, 3.72, 56.33], [-6.69, 1.2, 55.98], [-2.97, 6.91, 53.86], [-7.07, 0.86, 53.48], [-6.41, 1.53, 50.87], [-6.39, 4.05, 50.5], [-6.8, 1.19, 48.39], [-2.7, 7.25, 48.02], [-6.66, 3.72, 45.41], [-6.69, 1.2, 45.03], [-2.97, 6.91, 42.92], [-7.07, 0.86, 42.55], [-6.41, 1.53, 39.94], [-6.39, 4.05, 39.56], [-6.79, 1.2, 37.42], [-2.69, 7.25, 37.09], [-6.92, 3.58, 34.61], [-6.61, 1.35, 33.67]], "relaxed_positions_A": [[-3.29, -1.91, 7.43], [-4.95, -0.96, 9.09], [-3.3, -1.91, 10.75], [-4.95, -0.95, 14.07], [-3.3, -1.9, 15.74], [-4.95, -0.95, 17.4], [-3.3, -1.9, 20.61], [-4.95, -0.95, 22.28], [-3.3, -1.9, 23.94], [-4.95, -2.86, 27.2], [-4.95, 4.76, 28.87], [-4.96, -2.87, 30.53], [-4.94, 0.95, 7.43], [-6.59, 1.9, 9.09], [-4.95, 0.95, 10.75], [-6.6, 1.9, 14.07], [-4.95, 0.95, 15.74], [-6.6, 1.9, 17.4], [-4.95, 0.95, 20.61], [-6.6, 1.9, 22.28], [-4.95, 0.95, 23.94], [-6.6, -0.01, 27.2], [-4.95, -0.96, 28.87], [-6.6, -0.02, 30.52], [-1.64, 0.95, 7.43], [-3.3, 1.9, 9.09], [-1.65, 0.95, 10.75], [-3.3, 1.9, 14.07], [-1.65, 0.95, 15.74], [-3.3, 1.9, 17.4], [-1.65, 0.95, 20.61], [-3.3, 1.9, 22.28], [-1.65, 0.95, 23.94], [-3.3, -0.0, 27.2], [-1.65, -0.95, 28.86], [-3.3, 0.0, 30.53], [-3.29, 3.8, 7.43], [-4.95, 4.76, 9.09], [-3.3, 3.8, 10.75], [-4.95, 4.76, 14.07], [-3.3, 3.81, 15.74], [-4.95, 4.76, 17.4], [-3.3, 3.81, 20.61], [-4.95, 4.76, 22.28], [-3.3, 3.81, 23.94], [-4.95, 2.85, 27.2], [-3.3, 1.9, 28.86], [-4.95, 2.85, 30.53], [-6.59, 3.8, 7.43], [-6.59, -3.82, 9.09], [-6.59, 3.8, 10.75], [-6.6, -3.81, 14.07], [-6.6, 3.81, 15.74], [-6.6, -3.81, 17.4], [-6.6, 3.81, 20.61], [-6.6, -3.81, 22.28], [-6.6, 3.81, 23.94], [-8.25, 2.85, 27.2], [-6.6, 1.89, 28.86], [-8.25, 2.85, 30.52], [-6.59, -1.91, 7.43], [-1.65, 4.76, 9.09], [-6.59, -1.91, 10.75], [-1.65, 4.76, 14.07], [-6.6, -1.9, 15.74], [-1.65, 4.76, 17.4], [-6.6, -1.9, 20.61], [-1.65, 4.76, 22.28], [-6.6, -1.9, 23.94], [-1.65, 2.85, 27.2], [-6.6, -3.82, 28.86], [-1.65, 2.86, 30.52], [-1.64, 6.66, 7.43], [-1.65, -0.96, 9.09], [-1.65, 6.66, 10.75], [-1.65, -0.95, 14.07], [-1.65, 6.67, 15.74], [-1.65, -0.95, 17.4], [-1.65, 6.67, 20.61], [-1.65, -0.95, 22.28], [-1.65, 6.67, 23.94], [-3.3, 5.71, 27.2], [-1.65, 4.76, 28.86], [-3.3, 5.72, 30.52], [-3.55, 3.9, 59.81], [-5.67, 4.55, 58.83], [-3.35, 6.6, 56.37], [-3.36, 4.08, 56.02], [-6.25, 4.08, 53.89], [-3.75, 3.75, 53.52], [-3.09, 4.41, 50.91], [-3.06, 6.93, 50.53], [-3.48, 4.08, 48.42], [-5.98, 4.41, 48.05], [-3.34, 6.6, 45.44], [-3.36, 4.08, 45.07], [-6.25, 4.08, 42.96], [-3.75, 3.75, 42.58], [-3.09, 4.41, 39.98], [-3.06, 6.93, 39.6], [-3.47, 4.07, 37.48], [-5.97, 4.41, 37.12], [-3.68, 6.37, 34.7], [-3.35, 4.15, 33.75], [-1.07, 1.04, 59.81], [-3.2, 1.7, 58.83], [-0.87, 3.74, 56.37], [-0.89, 1.23, 56.02], [-3.77, 1.23, 53.89], [-1.28, 0.89, 53.52], [-0.61, 1.55, 50.91], [-7.19, -1.64, 50.53], [-1.0, 1.22, 48.42], [-3.5, 1.56, 48.05], [-0.86, 3.75, 45.44], [-0.89, 1.23, 45.07], [-3.77, 1.23, 42.96], [-1.28, 0.89, 42.58], [-0.61, 1.55, 39.98], [-7.19, -1.64, 39.6], [-1.0, 1.21, 37.48], [-3.5, 1.54, 37.12], [-1.2, 3.52, 34.71], [-0.84, 1.34, 33.72], [-4.37, -1.81, 59.81], [-6.5, -1.16, 58.83], [-4.17, 0.89, 56.37], [-4.19, -1.63, 56.02], [-7.07, -1.63, 53.89], [-4.58, -1.97, 53.52], [-3.91, -1.3, 50.91], [-3.89, 1.22, 50.53], [-4.3, -1.64, 48.42], [-6.8, -1.3, 48.05], [-4.16, 0.89, 45.44], [-4.19, -1.63, 45.07], [-7.07, -1.63, 42.96], [-4.58, -1.97, 42.58], [-3.91, -1.3, 39.98], [-3.89, 1.22, 39.6], [-4.3, -1.64, 37.48], [-6.8, -1.31, 37.12], [-4.5, 0.69, 34.69], [-4.17, -1.53, 33.74], [-6.85, 1.04, 59.81], [-2.37, 7.41, 58.83], [-6.65, 3.74, 56.37], [-6.66, 1.23, 56.02], [-2.95, 6.94, 53.89], [-7.05, 0.89, 53.52], [-6.38, 1.55, 50.91], [-6.36, 4.07, 50.53], [-6.78, 1.22, 48.42], [-2.68, 7.27, 48.05], [-6.64, 3.75, 45.44], [-6.66, 1.23, 45.07], [-2.95, 6.94, 42.96], [-7.05, 0.89, 42.58], [-6.38, 1.55, 39.98], [-6.36, 4.07, 39.6], [-6.77, 1.21, 37.48], [-2.68, 7.26, 37.11], [-6.96, 3.55, 34.7], [-6.62, 1.36, 33.71]], "largest_force_eV_per_A": 0.011}, "notes_on_the_results": {"warnings": ["The joined cell has rearranged, moving an atom of Se in WSe₂ by 1.9 Å, and another search could end elsewhere.", "Alone, the slab of WSe₂ has rearranged, moving an atom of Se by 1.9 Å, much as in the joined cell. Its bare levels are that slab's, and the work is measured against it."]}, "run_times": ["structure search with the learned potential PET-MAD and D3 (164 atoms): 262 s on 16 vCPUs (AMD EPYC).", "r²SCAN+rVV10 potentials and edges of a bulk crystal in our DFT code, 2 runs (6 to 8 atoms): 6 to 10 s each on 16 vCPUs (AMD EPYC, Intel Xeon).", "HSE06 band edges of a bulk crystal in our DFT code, 2 runs (6 to 8 atoms): 8 to 15 s each on 16 vCPUs (AMD EPYC).", "r²SCAN+rVV10 relaxation of a slab in our DFT code, 3 runs (80 to 164 atoms): 42 to 353 s each on 16 vCPUs (AMD EPYC, Intel Xeon).", "r²SCAN+rVV10 single point of a slab in our DFT code (164 atoms): 427 s on 60 vCPUs (Intel Xeon).", "r²SCAN+rVV10 single point of a slab in our DFT code, 2 runs (80 to 84 atoms): 77 to 135 s each on 16 vCPUs (AMD EPYC, Intel Xeon)."]}